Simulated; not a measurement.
{"property": "how strain changes a point defect's energies", "host": "wurtzite BeO", "formula": "BeO", "defect": "Li on a site of Be", "symbol": "Li_Be", "method": "Plane-wave PAW DFT, in a supercell of 300 sites with one k-point at Γ, Gaussian smearing of 0.01 eV and no symmetry, at 0 K and without vibrations, dispersion or spin–orbit coupling. Each charge starts from its own lowest site, structure and spin, which a search of many sites, rebonded shapes and random moves had found in r²SCAN and HSE06, without strain and with an older build. HSE06 relaxed the atoms to 0.005 eV/Å without strain, and to 0.01 at each strain of the series. DD-r²SCAN, r²SCAN and HSEsol each moved the atoms again, without strain. Each method has its own lattice and elastic constants, and its cutoff's middle is 510 eV in HSE06, 570 eV in DD-r²SCAN, 570 eV in r²SCAN and 570 eV in HSEsol. DD-r²SCAN is a dielectric-dependent global hybrid on r²SCAN, whose 33.8% of exact exchange is the inverse of r²SCAN's optical permittivity. G₀W₀ gives only the slope of the host's gap, on r²SCAN's orbitals and lattice and among 6×6×4 k-points. Each relaxed cell was searched for lower electronic states, with an open shell's net spin held. A strained one starts from the unstrained structure and magnetic order, so another form may come lower under strain. Dipoles come from the stress less the perfect supercell's, averaged over the defect's own symmetry. Charged formation energies have Kumagai and Oba's correction, with r²SCAN's static permittivity and its slope in the strain. Their dipoles take the band edge's own slope, in place of the program's estimated offset.", "known_error": "Against measurements, and as a share of their mean size, HSE06 missed the volumes of 12 dopants in Si, Ge, GaAs and diamond by 20% on average, the pressure shifts of 16 levels in Si, Ge, GaAs and InP by 19%, and the traceless dipoles of 6 defects in Si and diamond by 26%, with every clear sign right. Most of those levels' shifts are largely the band's own. No other host was checked, and so no oxide or nitride.", "definitions": "Strain and stress are positive in tension. The conventional cell's a lies along x and its b in the plane of x and y, and tensors are listed as xx, yy, zz, yz, xz and xy. The elastic dipole is minus the formation energy's slope in the strain, with the atoms' chemical potentials fixed. The relaxation volume is that energy's slope in the pressure, where 1 Å³ is 6.24 meV/GPa. It's the crystal's change of volume at a fixed number of sites. An atom's listed neighbours are only its nearest, and may leave out bonds that are over about a tenth longer. A charged defect's values depend on where its electrons go, and have the Fermi level tied to the valence band's top unless they name the conduction band. Where a strain splits either edge, dipoles and slopes take its mean, while the series takes the highest valence state and the lowest conduction one. Under biaxial strain the crystal is a film on the named plane with a free face, and under uniaxial stress a bar along the named direction with free sides, both by linear elasticity. Slopes are for the printed orientation under each equivalent plane or direction. The series takes at each sign the one that lowers the energy most, as if the defect could turn. Each charge is oriented and turned by itself, so the difference of two charges' printed slopes needn't be a level's. The values hold only for the printed form and its copies under the host's symmetry. Any form on an unlike site or along an unlike bond (basal instead of along c, or the reverse) wasn't strained, though it can lie close in energy and have slopes of the other sign.", "notes": ["r²SCAN has no value for the charge +1, since its spin was shared out differently.", "r²SCAN has no value for the charge 0, since its spin was shared out differently."], "host_crystal": {"space_group": "P6_3mc", "a_b_c_Å": {"HSE06": [2.684, 2.684, 4.357], "DD-r²SCAN": [2.669, 2.669, 4.333], "r²SCAN": [2.691, 2.691, 4.371], "HSEsol": [2.672, 2.672, 4.336]}, "volume_per_atom_Å3": {"HSE06": 6.8, "DD-r²SCAN": 6.68, "r²SCAN": 6.85, "HSEsol": 6.7}, "bulk_modulus_GPa": {"HSE06": 228, "DD-r²SCAN": 240, "r²SCAN": 225, "HSEsol": 234}, "elastic_constants_in_HSE06_GPa": {"C11": 464, "C12": 128, "C13": 91, "C33": 503, "C44": 150, "C66": 168}, "band_gap_eV": {"HSE06": 9.65, "DD-r²SCAN": 12.01, "r²SCAN": 8.56, "HSEsol": 9.7}, "gap_under_pressure_meV_per_GPa": {"HSE06": 50.0, "DD-r²SCAN": 50.8, "r²SCAN": 49.3, "HSEsol": 49.5, "G₀W₀": 54.0}, "dipole_to_add_per_unit_charge_for_the_conduction_band_in_HSE06_eV": [12.8, 12.8, 8.6, 0.0, 0.0, 0.0]}, "states": [{"charge": 1, "net_spin_μB": 2, "structure_in_HSE06": {"point_group_within_0.04_Å": "m", "in_words": "One Li has 2 O at 1.73 Å and 2 O at 1.92 to 2.04 Å, and lies 0.16 Å from a site of Be, which in the perfect crystal has 4 neighbours at a mean 1.64 Å. The largest moments, in μB, are 0.66 on O and 0.65 on O.", "nearest_atoms_Å": ["Li 0.00 0.00 0.00", "O 1.48 -0.80 -0.40", "O -1.48 -0.80 -0.40", "O 0.00 1.87 -0.45", "O 0.00 0.04 2.04"]}, "Bader_charges_and_volumes_in_HSE06": "Li +0.88 e and 2.6 Å³; the perfect host's Be +1.75 e and 1.4 Å³; the perfect host's O -1.75 e and 12.2 Å³", "elastic_dipole_eV": {"HSE06": [10.6, 6.4, 11.3, -1.0, 0.0, 0.0], "DD-r²SCAN": [11.6, 8.0, 12.2, -0.8, 0.0, 0.0], "HSEsol": [10.1, 5.7, 11.3, -1.1, 0.0, 0.0]}, "relaxation_volume_Å3": {"HSE06": 6.6, "DD-r²SCAN": 7.1, "HSEsol": 6.2}, "relaxation_volume_with_the_Fermi_level_at_the_conduction_band_Å3": {"HSE06": 14.6, "DD-r²SCAN": 15.2, "HSEsol": 14.1}, "slopes_of_the_formation_energy": {"meV_per_%_of_biaxial_strain": {"(0 0 1)": {"HSE06": -129, "DD-r²SCAN": -153, "HSEsol": -116}}, "meV_per_%_of_strain_under_uniaxial_stress": {"[1 0 0]": {"HSE06": -75, "DD-r²SCAN": -80, "HSEsol": -71}, "[1 1 0], [0 1 0]": {"HSE06": -35, "DD-r²SCAN": -46, "HSEsol": -29}}}}, {"charge": 0, "net_spin_μB": 1, "structure_in_HSE06": {"point_group_within_0.04_Å": "3m", "in_words": "One Li has 3 O at 1.75 Å and 1 O at 2.12 Å, and lies 0.24 Å from a site of Be, which in the perfect crystal has 4 neighbours at a mean 1.64 Å. The largest moments, in μB, are 0.68 on O.", "nearest_atoms_Å": ["Li 0.00 0.00 0.00", "O 1.49 -0.86 -0.33", "O -1.49 -0.86 -0.33", "O 0.00 1.72 -0.33", "O 0.00 0.00 2.12"]}, "Bader_charges_and_volumes_in_HSE06": "Li +0.87 e and 2.5 Å³", "elastic_dipole_eV": {"HSE06": [10.1, 10.1, 3.9, 0.0, 0.0, 0.0], "DD-r²SCAN": [10.7, 10.7, 4.3, 0.0, 0.0, 0.0], "HSEsol": [9.9, 9.9, 3.4, 0.0, 0.0, 0.0]}, "relaxation_volume_Å3": {"HSE06": 5.6, "DD-r²SCAN": 5.7, "HSEsol": 5.3}, "slopes_of_the_formation_energy": {"meV_per_%_of_biaxial_strain": {"(0 0 1)": {"HSE06": -188, "DD-r²SCAN": -198, "HSEsol": -185}}, "meV_per_%_of_strain_under_uniaxial_stress": {"[1 0 0], [1 1 0], [0 1 0]": {"HSE06": -70, "DD-r²SCAN": -75, "HSEsol": -69}}}}, {"charge": -1, "net_spin_μB": 0, "structure_in_HSE06": {"point_group_within_0.1_Å": "3m", "in_words": "One Li has 4 O at 1.80 to 1.82 Å, and lies on a site of Be, which in the perfect crystal has 4 neighbours at a mean 1.64 Å.", "nearest_atoms_Å": ["Li 0.00 0.00 0.00", "O 1.48 -0.85 -0.57", "O -1.48 -0.85 -0.57", "O 0.00 1.71 -0.57", "O 0.00 0.00 1.82"]}, "Bader_charges_and_volumes_in_HSE06": "Li +0.87 e and 2.4 Å³", "elastic_dipole_eV": {"HSE06": [9.8, 9.8, 2.5, 0.0, 0.0, 0.0], "DD-r²SCAN": [9.9, 9.9, 2.5, 0.0, 0.0, 0.0], "r²SCAN": [9.6, 9.6, 2.0, 0.0, 0.0, 0.0], "HSEsol": [9.8, 9.8, 2.0, 0.0, 0.0, 0.0]}, "relaxation_volume_Å3": {"HSE06": 5.2, "DD-r²SCAN": 5.0, "r²SCAN": 5.0, "HSEsol": 4.9}, "relaxation_volume_with_the_Fermi_level_at_the_conduction_band_Å3": {"HSE06": -2.8, "DD-r²SCAN": -3.1, "r²SCAN": -2.9, "HSEsol": -3.0}, "slopes_of_the_formation_energy": {"meV_per_%_of_biaxial_strain": {"(0 0 1)": {"HSE06": -187, "DD-r²SCAN": -190, "r²SCAN": -185, "HSEsol": -188}}, "meV_per_%_of_strain_under_uniaxial_stress": {"[1 0 0], [1 1 0], [0 1 0]": {"HSE06": -70, "DD-r²SCAN": -72, "r²SCAN": -70, "HSEsol": -70}}}}], "levels": [{"transition": "(+1/0)", "above_the_valence_band_eV": {"HSE06": 0.11, "DD-r²SCAN": 1.18, "HSEsol": 0.06}, "growth_of_its_distance_from_the_valence_band_meV_per_GPa": {"HSE06": -6, "DD-r²SCAN": -8, "HSEsol": -5}, "growth_of_its_distance_from_the_conduction_band_meV_per_GPa": {"HSE06": 56, "DD-r²SCAN": 59, "HSEsol": 55}}, {"transition": "(0/-1)", "above_the_valence_band_eV": {"HSE06": 0.88, "DD-r²SCAN": 2.01, "HSEsol": 0.83}, "growth_of_its_distance_from_the_valence_band_meV_per_GPa": {"HSE06": -3, "DD-r²SCAN": -5, "HSEsol": -2}, "growth_of_its_distance_from_the_conduction_band_meV_per_GPa": {"HSE06": 53, "DD-r²SCAN": 55, "HSEsol": 52}}], "agreement_of_the_methods": "Each of the defect's volumes and slopes has 3 to 4 methods. Of the 16 that aren't close to zero, they agree on every sign, and their range is a median 7% of the largest size. They agree on the order of the charges' volumes.", "series_in_HSE06": {"hydrostatic_pressure": {"volume_change_%": [-1.5, 0.0, 1.5], "pressure_GPa": [3.52, 0.0, -3.31], "band_gap_eV": [9.822, 9.65, 9.482], "charge_+1": {"change_in_formation_energy_meV": [138, 0, -142], "the_same_at_the_conduction_band_meV": [310, 0, -310], "mean_distance_from_Li_to_its_3_nearest_O_Å": [1.783, 1.794, 1.805]}, "charge_0": {"change_in_formation_energy_meV": [119, 0, -121], "mean_distance_from_Li_to_its_3_nearest_O_Å": [1.738, 1.748, 1.758]}, "charge_-1": {"change_in_formation_energy_meV": [110, 0, -110], "mean_distance_from_Li_to_its_4_nearest_O_Å": [1.793, 1.806, 1.819]}, "(+1/0)_above_the_valence_band_eV": [0.088, 0.107, 0.128], "(0/-1)_above_the_valence_band_eV": [0.874, 0.883, 0.894]}, "biaxial_strain_on_(0 0 1)": {"strain_%": [-2.0, -1.0, 0.0, 1.0, 2.0], "stress_GPa": [-12.24, -5.85, 0.0, 5.35, 10.21], "volume_change_per_unit_strain": 1.64, "band_gap_eV": [9.956, 9.838, 9.65, 9.426, 9.205], "rise_of_the_valence_top_beyond_its_mean_slope_meV": [127, 33, 0, -5, -15], "charge_+1": {"change_in_formation_energy_meV": [340, 150, 0, -140, -301], "the_same_at_the_conduction_band_meV": [646, 338, 0, -364, -746], "mean_distance_from_Li_to_its_3_nearest_O_Å": [1.777, 1.784, 1.794, 1.805, 1.82]}, "charge_0": {"change_in_formation_energy_meV": [365, 185, 0, -189, -379], "mean_distance_from_Li_to_its_3_nearest_O_Å": [1.723, 1.734, 1.748, 1.764, 1.781]}, "charge_-1": {"change_in_formation_energy_meV": [237, 151, 0, -184, -365], "mean_distance_from_Li_to_its_4_nearest_O_Å": [1.777, 1.791, 1.806, 1.821, 1.837]}, "(+1/0)_above_the_valence_band_eV": [0.132, 0.142, 0.107, 0.058, 0.029], "(0/-1)_above_the_valence_band_eV": [0.756, 0.849, 0.883, 0.888, 0.897]}, "uniaxial_stress_along_[1 0 0]_unless_another_is_named": {"strain_%": [-1.0, 0.0, 1.0], "stress_GPa": [-4.33, 0.0, 4.08], "volume_change_per_unit_strain": 0.62, "band_gap_eV": [9.714, 9.65, 9.565], "rise_of_the_valence_top_beyond_its_mean_slope_meV": [18, 0, -1], "charge_+1": {"direction": ["[1 1 0]", null, "[1 0 0]"], "change_in_formation_energy_meV": [39, 0, -78], "the_same_at_the_conduction_band_meV": [103, 0, -163], "mean_distance_from_Li_to_its_3_nearest_O_Å": [1.788, 1.794, 1.797]}, "charge_0": {"change_in_formation_energy_meV": [69, 0, -72], "mean_distance_from_Li_to_its_3_nearest_O_Å": [1.743, 1.748, 1.754]}, "charge_-1": {"change_in_formation_energy_meV": [51, 0, -70], "mean_distance_from_Li_to_its_4_nearest_O_Å": [1.8, 1.806, 1.812]}, "(+1/0)_above_the_valence_band_eV": [0.137, 0.107, 0.112], "(0/-1)_above_the_valence_band_eV": [0.865, 0.883, 0.885]}}, "run_times": ["HSE06 relaxation and search for lower states of the perfect supercell, in the DFT code (300 atoms): 28 s on one H200.", "HSE06 relaxation and search for lower states, in the DFT code, 3 runs (300 atoms): 523 to 845 s each on 16 vCPUs (AMD EPYC, Intel Xeon).", "HSE06 relaxations and searches for lower states under strain of the perfect supercell, in the DFT code, 4 runs (300 atoms): 34 to 61 s each on one H200.", "HSE06 relaxations and searches for lower states under strain, in the DFT code, 3 runs (300 atoms): 3,873 to 7,222 s each on 16 vCPUs (AMD EPYC, Intel Xeon).", "DD-r²SCAN relaxation and search for lower states of the perfect supercell, in the DFT code (300 atoms): 45 s on one H200.", "DD-r²SCAN relaxation and search for lower states, in the DFT code, 3 runs (300 atoms): 46 to 54 s each on one H100.", "r²SCAN relaxation and search for lower states of the perfect supercell, in the DFT code (300 atoms): 181 s on 8 vCPUs (AMD EPYC).", "r²SCAN relaxation and search for lower states, in the DFT code, 3 runs (300 atoms): 231 to 663 s each on 8 vCPUs (Intel Xeon).", "HSEsol relaxation and search for lower states of the perfect supercell, in the DFT code (300 atoms): 61 s on one H200.", "HSEsol relaxation and search for lower states, in the DFT code, 3 runs (300 atoms): 38 to 48 s each on one H100."]}